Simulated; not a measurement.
{"formula": "CuInAl4Se8", "space_group": "C2", "property": "effective masses", "method": {"name": "r²SCAN without spin–orbit coupling or phonons, as the bare bands' conductivity masses, averaged over each edge's carriers at 300 K", "program": "The DFT code and BoltzTraP2 26.3.1"}, "notes": ["A carrier's mass is the harmonic mean over directions.", "The distance to the next band is the least at one k-point, among the states within 0.1 eV of the edge.", "Spin–orbit coupling on its heavy atoms can change the masses markedly.", "The remaining notes are on the crystal's structure and ground state.", "r²SCAN puts Cu's and Ag's filled d levels too high, so such a compound's gap is typically 0.6 to 1.1 eV too narrow, and can close."], "caution": "Some of these results are doubtful; see the notes after them.", "structure": {"cell": {"a": 7.99, "b": 10.883, "c": 7.978, "beta": 90.19}, "sites": [["Cu", "2a", 0, 0, 0], ["In", "2b", 0, 0.5038, 0.5], ["Al", "2a", 0, 0.5122, 0], ["Al", "2b", 0, 0.9911, 0.5], ["Al", "4c", 0.2408, 0.7522, 0.2392], ["Se", "4c", 0.0049, 0.3655, 0.233], ["Se", "4c", 0.0053, 0.8722, 0.7486], ["Se", "4c", 0.2315, 0.139, 0.4965], ["Se", "4c", 0.2495, 0.6289, 0.9953]], "relaxed_in": "r²SCAN", "starting_structure": "a guess, made by putting other elements into another crystal's structure, and relaxing or resizing it with learned potentials"}, "values": {"electron_mass_mₑ": 0.25, "electron_masses_by_direction_mₑ": {"at 3° from c": 0.19, "at 3° from the normal to the bc plane": 0.25, "along b": 0.34}, "electron_density_of_states_mass_mₑ": 0.24, "effective_density_of_conduction_states_at_300_K_per_cm3": 3e+18, "conduction_bottom_at": "Γ", "distance_to_the_next_conduction_band_eV": 1.11, "hole_mass_mₑ": 4.9, "hole_masses_by_direction_mₑ": {"at 21° from the normal to the bc plane": 3.5, "at 21° from c": 6.0, "along b": 6.2}, "hole_density_of_states_mass_mₑ": 10, "effective_density_of_valence_states_at_300_K_per_cm3": 8e+20, "valence_top_at": "Γ", "distance_to_the_next_valence_band_eV": 0.0}, "ground_state": {"method": "r²SCAN", "program": "dft", "energy_above_hull_meV_per_atom": 0, "magnetic_order": "none"}, "notes_on_the_results": {"notes": ["The gap of these bands, 0.96 eV, is well under HSE06's with spin–orbit coupling, 1.72, so a light band's mass is probably too light."], "on_the_method": {"known_error": "We have no test on bands as narrow as its holes', whose masses depend strongly on the functional, and whose real carriers often hop as small polarons."}}, "run_times": {"this_property": ["r²SCAN single point with band energies, 6 runs (14 atoms, 60 k-points): from 17 s (bands at 48 k-points) to 92 s (bands at 289 k-points) on 16 vCPUs, summing to 4.7 min.", "BoltzTraP2, band interpolation and Boltzmann transport (14 atoms, 4 bands, 713 irreducible k-points): 18 s on 4 vCPUs (AMD EPYC).", "Together these used 77 vCPU-minutes."]}}